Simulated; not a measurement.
{"formula": "RbScP2S6", "space_group": "Fdd2", "property": "Bader charges", "method": {"name": "r²SCAN+rVV10, with Bader's analysis of the density", "program": "our DFT code", "known_error": "In our tests on over 100 crystals, our DFT code's and VASP's mean charges of an element differed by 0.01 e in the median, and by about 0.3 e at most, in perchlorates, where our DFT code's match a calculation with all the electrons."}, "notes": ["A Bader charge is not an oxidation state: in a salt it's usually smaller, and in an alloy it also counts how the atoms share the space.", "Our own script averages the atoms' charges, and gives any maximum of the density on a bond between two like atoms of a non-metal or metalloid to those atoms.", "The remaining notes are on the crystal's structure and ground state.", "The gap in r²SCAN+rVV10 is typically 20 to 30% too narrow, by our tests."], "values": {"mean_charges_e": {"Rb": 0.84, "Sc": 1.87, "P": 1.31, "S": -0.89}, "mean_basin_volumes_Å3": {"Rb": 27.7, "Sc": 10.3, "P": 11.4, "S": 33.5}}, "structure": {"cell": {"a": 9.714, "b": 10.701, "c": 22.138}, "sites": [["Rb", "8a", 0, 0, 0], ["Sc", "8a", 0, 0, 0.3544], ["P", "16b", 0.0953, 0.4368, 0.6905], ["S", "16b", 0.0256, 0.2412, 0.3737], ["S", "16b", 0.0379, 0.2578, 0.6746], ["S", "16b", 0.068, 0.2085, 0.5234]], "relaxed_in": "r²SCAN+rVV10", "starting_structure": "a guess, made by putting other elements into another crystal's structure, and relaxing or resizing it with learned potentials"}, "ground_state": {"method": "r²SCAN+rVV10", "program": "our DFT code", "energy_above_hull_meV_per_atom": 11, "magnetic_order": "none"}, "notes_on_the_results": {"notes": ["The basins leave out 9% of the cell, where the density is under 0.001 electrons per bohr³."]}, "run_times": {"this_property": ["Our DFT code, r²SCAN+rVV10 single point with Bader charges (20 atoms, 75 k-points): 35 s on 16 vCPUs (Intel Xeon)."]}}